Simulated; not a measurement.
{"reaction": "Zn(C2H5)2 + NH2 → Zn(C2H4)(C2H5) + NH3", "what": "Abstraction in the gas: NH2 takes H from C.", "about": "One reaction of two uncharged molecules in the gas. The first is a precursor for atomic layer or chemical vapour deposition, a fragment of one or the product of its earlier exchanges, and the other a co-reactant, etchant, by-product or radical that it may meet. Such reactions run where doses overlap, and are only analogues of those on a surface. The reaction was listed by rule, so the same pair may react faster in another way, and its molecules may never have been made. Each is taken as a monomer, though some, such as BH3 and many of Al's, dimerise. Formulas show which atoms are joined, and no multiple bonds.", "method": {"program": "PySCF 2.15.1, in Gaussian basis sets with density fitting. Elements beyond Kr have scalar-relativistic core potentials, and lighter ones no relativity.", "search": "The learned potential OrbMol-v2 searched each molecule's shapes, conformers and spins. It sought the path from random guesses with the bonds half made, and by drawing the free molecules together, and followed each saddle down on both sides. Isomers of one complex are taken to interconvert freely.", "structures": "The lowest few forms of each molecule and the lowest path's saddles were relaxed in ωB97X-D3(BJ), in def2-TZVP with def2-SVP on C and H. So were that path's intermediates, and the reactants' complex and the deepest one where the potential binds them by over 34 kJ/mol, in one whole spin. That functional also gave the harmonic vibrations (by finite differences), the dipoles, the Mayer bond orders and the Hirshfeld charges, whose free atoms are spherical, spin-restricted Hartree–Fock ones.", "energies": "Single points on those structures in def2-TZVPD, with no counterpoise correction. ωB97M-V is the main method, and each molecule has the spin that is lowest in it. Open shells are unrestricted, and so is a singlet saddle, pair's complex or molecule with a partly filled d shell, where ωB97X-D3(BJ) finds that lower. Those states were tested for stability only in that functional, from which the others start. The d⁰ molecules of Cr, Ru and Os were tested too, unless a doubt says otherwise, but are taken as open shells only where all four functionals prefer that by 8 kJ/mol or more, since exact exchange favours it. Other singlet molecules are restricted and untested. r²SCAN has no exact exchange, and usually puts barriers too low. Spin–orbit coupling is left out, but for the levels of free O, OH and halogen atoms, which are from separate first-order PBE0 runs in our DFT code.", "CCSD(T)": "On restricted Hartree–Fock orbitals with a frozen core, in def2-TZVPP, plus MP2's change on going to def2-QZVPP. It isn't extrapolated to a complete basis. Transition metals' outer s and p shells, and the d shells of Ga to Br and In to I, are correlated in these valence bases with no counterpoise correction, which overbinds their saddles and complexes (by up to 26 kJ/mol, or 39%, in a few tests in MP2).", "thermal_terms": "Ideal gases at 1 bar, of rigid rotors with unscaled harmonic vibrations, each in one conformer. The entropy of modes under about 100 cm⁻¹ is damped by Grimme's formula. All the methods share these terms.", "rates": "Transition-state theory from the free reactants over each saddle, with Eckart's tunnelling. That is in series with their meeting, as hard spheres 5 Å across, and with the products' parting, by detailed balance with such a meeting (or for a single product, with its falling apart at kT/h). They're forward rates, in the limit of high pressure, with any complex in a steady state. An error of 10 kJ/mol changes one eightfold at 300 °C. The shared entropies' error can be tenfold too, and isn't in the spread."}, "known_errors": ["Against measurements on small molecules, ωB97M-V missed three of our five marks. Its reaction enthalpies are off by 7 kJ/mol on average (8%) in 27 cases with no transition metal, which passed, and by 20 (24%) in 14 with one, which missed. Its 16 rates of abstraction are off threefold on average, which passed. Its 12 other rates are off twentyfold, and their changes between like cases by 106%, which missed. The worst are its only two of transition metals: Ti(NMe2)4 with NH3 is ten million times too slow, for no known reason, and Fe(CO)4 with H2, which changes spin, 20,000 times too fast. Its 20 activation energies are off by 7 kJ/mol (42%), which missed. In that order CCSD(T), which lacks that Ti case, is off by 6%, 16%, elevenfold, eightfold and 21%. Four more cases have no calculated rate. Nearly all the rates are of silanes and germanes, and none is of Mo, W, Ru, Rh or Ir, nor of an exchange between centres, a silylation, an addition to an oxo or a transfer of O.", "In 47 random cases with a rate, most of them small, a separate search from other random starts gave one over ten times higher in 1 (2%), by 300,000 times, and over ten times lower in 2.", "DFT refines only the potential's lowest saddle for a stage, unless that fails. "], "molecules": {"Zn(C2H5)2": {"spin": "singlet", "reacting_bonds": ["C–H 1.10 Å, order 0.98"], "charges_e": ["Zn +0.48", "C -0.14"], "dipole_D": 0.13, "symmetry_number": 2}, "NH2": {"spin": "doublet", "dipole_D": 1.95, "symmetry_number": 2}, "Zn(C2H4)(C2H5)": {"spin": "doublet", "charges_e": ["Zn +0.46"], "dipole_D": 0.28, "symmetry_number": 1}, "NH3": {"spin": "singlet", "reacting_bonds": ["N–H 1.01 Å, order 1.00"], "charges_e": ["N -0.33"], "dipole_D": 1.7, "symmetry_number": 3}}, "reaction_enthalpy_at_298_K_kJ_mol": {"ωB97M-V": -58.3, "PW6B95-D3(BJ)": -62.5, "PBE0-D3(BJ)": -60.0, "r²SCAN-D4": -62.4, "CCSD(T)": -56.9, "range": "5.6 kJ/mol, 9% of their mean size", "signs": "agree"}, "of_which_zero_point_kJ_mol": 2.5, "reaction_entropy_at_298_K_J_mol_K": 0.4, "ωB97M-V_reaction_free_energy_at_1_bar_kJ_mol": {"100 °C": -58.5, "200 °C": -58.7, "300 °C": -59.0, "400 °C": -59.4}, "paths": [{"whole_spin": "doublet", "tries": 224, "path": "The lowest found. A lower one may exist.", "stages": [{"saddle_between": "the reactants' complex and the products' complex, by descents on the potential, whose saddle is like this one", "imaginary_mode_cm-1": "1358i", "enthalpy_over_the_free_reactants_at_298_K_kJ_mol": {"ωB97M-V": -24.3, "PW6B95-D3(BJ)": -32.6, "PBE0-D3(BJ)": -39.2, "r²SCAN-D4": -46.3, "CCSD(T)": -20.2, "range": "26.1 kJ/mol, 80% of their mean size", "signs": "agree"}, "of_which_zero_point_kJ_mol": -1.4, "entropy_at_298_K_J_mol_K": -149.9, "parting": ["C–H 1.35 Å, order 0.62"], "forming": ["N–H 1.39 Å, order 0.34"], "other_bonds_between_the_two": ["Zn–N 1.98 Å, order 0.64"], "charge_on_the_first_reactants_atoms_e": 0.11, "spin_on_them": 0.87, "structure_Å": "Zn 0.00 0.00 0.00; C -2.27 0.31 -0.09; H -2.42 -0.14 -1.08; H -2.25 1.41 -0.09; C -2.72 -0.39 1.09; H -1.55 -0.84 1.61; H -3.12 0.22 1.91; H -3.29 -1.32 0.93; C 1.13 0.76 -1.43; H 1.80 -0.03 -1.81; H 1.79 1.52 -0.98; C 0.33 1.38 -2.58; H -0.32 0.63 -3.07; H 0.97 1.81 -3.36; H -0.34 2.19 -2.23; N -0.18 -1.03 1.68; H 0.11 -2.00 1.66; H 0.24 -0.63 2.52"}], "lowest_complexes_found": [{"what": "the products' complex", "enthalpy_over_the_free_reactants_at_298_K_kJ_mol": {"ωB97M-V": -103.7, "PW6B95-D3(BJ)": -103.7, "PBE0-D3(BJ)": -102.2, "r²SCAN-D4": -104.9, "range": "2.7 kJ/mol, 3% of their mean size", "signs": "agree"}, "entropy_at_298_K_J_mol_K": -128.8, "parting": ["C–H 3.18 Å, order 0.00"], "forming": ["N–H 1.01 Å, order 0.98"], "other_bonds_between_the_two": ["Zn–N 2.24 Å, order 0.27"], "charge_on_the_first_reactants_atoms_e": -0.06, "spin_on_them": 0.99}, {"what": "the reactants' complex", "enthalpy_over_the_free_reactants_at_298_K_kJ_mol": {"ωB97M-V": -94.8, "PW6B95-D3(BJ)": -96.0, "PBE0-D3(BJ)": -95.1, "r²SCAN-D4": -105.5, "range": "10.7 kJ/mol, 11% of their mean size", "signs": "agree"}, "entropy_at_298_K_J_mol_K": -121.4, "parting": ["C–H 1.10 Å, order 0.96"], "forming": ["N–H 2.96 Å, order 0.00"], "other_bonds_between_the_two": ["Zn–N 1.83 Å, order 0.98"], "charge_on_the_first_reactants_atoms_e": 0.3, "spin_on_them": 0.98}]}], "rates": {"°C": [100, 200, 300, 400], "log10_rate_constant_cm3_per_molecule_and_s": {"ωB97M-V": [-10.9, -11.4, -11.7, -11.9], "PW6B95-D3(BJ)": [-9.8, -10.5, -10.9, -11.2], "PBE0-D3(BJ)": [-9.4, -9.9, -10.4, -10.7], "r²SCAN-D4": [-9.2, -9.4, -9.8, -10.2], "CCSD(T)": [-11.4, -11.8, -12.1, -12.2], "range": [2.2, 2.4, 2.3, 2.0]}, "ωB97M-V_log10_chance_per_collision": [-1.6, -2.2, -2.6, -2.8], "ωB97M-V_limited_at_300_°C_by": "a saddle", "ωB97M-V_tunnelling_factor_at_the_highest_saddle": [1.0, 1.0, 1.0, 1.0]}, "doubts": ["Some of these results are doubtful; see the notes after them."], "notes_on_the_results": {"doubts": ["Its highest saddle lies below the free reactants in electronic energy, where transition-state theory overstates the rate. No barrier was sought on the way into the complex before it."]}, "run_times": ["search over shapes, conformers and spins, with the learned potential OrbMol-v2, 4 runs (3 to 15 atoms): 9 to 35 s each on 4 vCPUs (AMD EPYC, Intel Xeon).", "ωB97X-D3(BJ) relaxations and vibrations, and single points in four functionals, in PySCF (15 atoms): 303 s on 8 vCPUs (AMD EPYC).", "ωB97X-D3(BJ) relaxations and vibrations, and single points in four functionals, in PySCF, 3 runs (3 to 14 atoms): 12 to 999 s each on 4 vCPUs (AMD EPYC, Intel Xeon).", "search for a reaction's path, with the learned potential OrbMol-v2, 2 runs (18 atoms): 436 to 443 s each on 16 vCPUs (AMD EPYC).", "ωB97X-D3(BJ) saddle search and vibrations, and single points in four functionals, in PySCF (18 atoms): 814 s on 8 vCPUs (AMD EPYC).", "ωB97X-D3(BJ) relaxation of a complex, its vibrations, and single points in four functionals, in PySCF, 2 runs (18 atoms): 678 to 1,154 s each on 8 vCPUs (AMD EPYC).", "CCSD(T) in a triple-zeta basis, and MP2 in that and a quadruple-zeta one, in PySCF, 2 runs (14 to 18 atoms): 4,514 to 14,898 s each on 32 vCPUs (AMD EPYC, Intel Xeon).", "CCSD(T) in a triple-zeta basis, and MP2 in that and a quadruple-zeta one, in PySCF (15 atoms): 1,568 s on 16 vCPUs (AMD EPYC).", "CCSD(T) in a triple-zeta basis, and MP2 in that and a quadruple-zeta one, in PySCF, 2 runs (3 to 4 atoms): 8 to 11 s each on 4 vCPUs (AMD EPYC)."]}